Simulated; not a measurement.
{"material": "Fm-3m GeTe(100) on P4/nmm CaHCl(001)", "family": "junctions of semiconductors and insulators", "design": {"substrate": "CaHCl", "film": "GeTe Fm-3m", "fit": 1}, "method": "One abrupt interface between two stoichiometric slabs in vacuum, at 0 K, with the film strained to the substrate. Indices are on the axes of each space group's standard setting. Each crystal was relaxed beforehand in r²SCAN+rVV10 in VASP. The learned potential PET-MAD ranked its faces and endings, and with D3 chose the arrangement, and but for magnetic metals and some other magnets set the film's thinning and inner displacements and each slab's far face, which DFT holds as they are. r²SCAN+rVV10 in our DFT code (PAW, 480 eV, dipole correction) relaxed up to 6 Å on each side of the interface, and the same atoms of each slab alone, for up to three pairs of endings. The values are those of the pair with the highest work of separation less the cost of its two cuts, which is the potential's less what the bare slabs gain in DFT. Band edges are those of the unstrained bulk crystals in HSE06, plus any spin–orbit shift from r²SCAN in VASP, lined up by the atoms' potentials in each slab's middle, and followed to the interface along any field there.", "check_against_measurements": {"summary": "The valence offsets were compared with published measurements on 103 pairs, whatever face was measured, and the conduction offsets on 40, many of them derived from measured gaps. They were 0.91 and 0.93 eV off (root mean square). Half of the valence offsets were within 0.38 eV, but 19 missed by over 1 eV, and the worst by 3.9 eV. Sorted afterwards, those with a face that is said to be made neutral by a partly filled plane, or with a warning of a field, did no better than predicting no change, and those with a gap of over 6 eV were about 1.2 eV off. The work and the dipole are unchecked. About a fifth of the library was added after this comparison: most of its magnets, ordered alloys and semimetals, every crystal of over 24 atoms, and those with Pr, Nd or a noble gas.", "properties": {"valence offset": {"bar": "missed, with a mean error in a change of 0.92 eV, against a bar of 0.35 and 1.76 for predicting no change", "least_change_taken_as_resolved": "0.95 eV"}, "conduction offset": {"bar": "missed, with a mean error in a change of 0.70 eV, against a bar of 0.35 and 1.42 for predicting no change", "least_change_taken_as_resolved": "0.95 eV"}}}, "known_limit": "Our DFT code often warns that a k-mesh, which is shifted off Γ, lacks the crystal's symmetry. For 107 bulk crystals with that warning, the HSE06 gaps were within 0.1 eV of VASP's. Its effect on the slabs is untested.", "warnings": ["Spin–orbit coupling may close or invert GeTe's gap, which these edges don't allow for, so they may be out by a few tenths of an eV.", "Nothing tests how far the two crystals would react in time, or whether this interface could be grown. Other faces, endings or oxygen contents can give very different values."], "substrate": {"formula": "CaHCl", "space_group": "P4/nmm", "lattice_lengths_A": [3.808, 3.808, 6.808], "face": "(001)", "cells_in_the_ending": 1, "outer_planes_before_relaxing": "Cl, Ca at 1.1 Å, H₂ at 2.4 Å", "on_the_relaxed_bare_face": "each element's outermost atom lies at a depth of 0.0 Å for Cl, 1.1 Å for Ca and 2.5 Å for H", "hse06_gap_eV": 4.92, "r2scan_rvv10_gap_without_spin_orbit_coupling_eV": 4.17, "spin_orbit_coupling_included": false, "bare_ionisation_energy_eV": 7.13, "bare_electron_affinity_eV": 2.21}, "film": {"formula": "GeTe", "space_group": "Fm-3m", "lattice_lengths_A": [5.945, 5.945, 5.945], "face": "(100)", "cells_in_the_ending": 1, "outer_planes_before_relaxing": "GeTe, GeTe at 3.0 Å", "on_the_relaxed_bare_face": "each element's outermost atom lies at a depth of 0.0 Å for Te and 0.2 Å for Ge", "note": "The lattice lengths are the unstrained crystal's, and the bare levels the strained film's.", "hse06_gap_eV": 0.28, "r2scan_rvv10_gap_without_spin_orbit_coupling_eV": 0.12, "spin_orbit_coupling_included": true, "bare_ionisation_energy_eV": 4.33, "bare_electron_affinity_eV": 4.04}, "fit": "4 cells of GeTe(100) on 5 of CaHCl(001), with [01-1] along [120], in 72.5 Å² and 154 atoms; the film is strained by +1.3% and +1.3% in the plane and +0.1% along its normal", "values": {"valence_offset_eV": 2.89, "conduction_offset_eV": -1.75, "work_of_separation_J_per_m2": 0.23, "shortest_distance_across_A": 3.57, "interface_dipole_eV": 0.09, "alignment": "straddling (type I), with the lower conduction edge in GeTe and the higher valence edge in GeTe"}, "standard_errors": {}, "definitions": {"valence_offset_eV": "The film's valence edge less the substrate's.", "conduction_offset_eV": "The film's conduction edge less the substrate's.", "work_of_separation_J_per_m2": "The energy to part the interface into two relaxed slabs, with the film still strained.", "shortest_distance_across_A": "The shortest distance between an atom of the substrate and one of the film.", "interface_dipole_eV": "How far joining raises the film's levels against the substrate's, from where a common vacuum level puts them."}, "search": ["the learned potential PET-MAD, with D3's dispersion, relaxed 32 placings, and has a work of separation of 0.22 J/m² for this one", "CaHCl ends, before relaxing and in one cell of its face, in Cl, Ca at 1.1 Å, H₂ at 2.4 Å", "GeTe ends, before relaxing and in one cell of its face, in GeTe, GeTe at 3.0 Å"], "other_endings": [], "bonding": "shortest distance across 3.57 Å (Ge–Cl, the film's atom first); contacts within 1.17 times their covalent radii and 0.7 Å of both atoms' shortest: none", "structure": {"cell_A": [[3.808, 7.615, 0.0], [-7.615, 3.808, 0.0], [0.0, 0.0, 56.0]], "symbols": "Cl Ca H H Ca Cl Cl Ca H H Ca Cl Cl Ca H H Ca Cl Cl Ca H H Ca Cl Cl Ca H H Ca Cl Cl Ca H H Ca Cl Cl Ca H H Ca Cl Cl Ca H H Ca Cl Cl Ca H H Ca Cl Cl Ca H H Ca Cl Cl Ca H H Ca Cl Cl Ca H H Ca Cl Cl Ca H H Ca Cl Cl Ca H H Ca Cl Cl Ca H H Ca Cl Ge Te Ge Te Ge Te Ge Te Ge Te Ge Te Ge Te Ge Te Ge Te Ge Te Ge Te Ge Te Ge Te Ge Te Ge Te Ge Te Ge Te Ge Te Ge Te Ge Te Ge Te Ge Te Ge Te Ge Te Ge Te Ge Te Ge Te Ge Te Ge Te Ge Te Ge Te Ge Te", "substrate_atoms": 90, "positions_from_the_learned_potential_A": [[-1.9, 3.81, 6.62], [-3.81, 5.71, 7.77], [-3.81, 3.81, 9.08], [-1.91, 5.71, 9.08], [-1.91, 3.81, 10.39], [-3.81, 5.71, 11.45], [-1.9, 3.81, 13.49], [-3.81, 5.71, 14.55], [-3.81, 3.81, 15.87], [-1.9, 5.71, 15.87], [-1.9, 3.81, 17.2], [-3.81, 5.71, 18.26], [-1.9, 3.81, 20.3], [-3.81, 5.72, 21.37], [-3.8, 3.81, 22.66], [-1.9, 5.71, 22.68], [-1.91, 3.81, 24.0], [-3.84, 5.73, 25.05], [-1.9, 7.62, 6.62], [-3.81, 9.52, 7.77], [-3.81, 7.62, 9.08], [-1.91, 9.52, 9.08], [-1.91, 7.62, 10.39], [-3.81, 9.52, 11.45], [-1.9, 7.62, 13.49], [-3.81, 9.52, 14.55], [-3.81, 7.62, 15.87], [-1.9, 9.52, 15.87], [-1.9, 7.62, 17.2], [-3.81, 9.52, 18.26], [-1.9, 7.62, 20.3], [-3.81, 9.52, 21.36], [-3.81, 7.62, 22.67], [-1.9, 9.52, 22.67], [-1.9, 7.62, 24.0], [-3.78, 9.5, 25.09], [-5.71, 3.81, 6.62], [0.0, 1.91, 7.77], [-0.0, 0.0, 9.08], [-5.71, 5.71, 9.08], [-5.71, 3.81, 10.39], [0.0, 1.9, 11.45], [-5.71, 3.81, 13.49], [0.0, 1.9, 14.55], [0.0, 0.0, 15.87], [-5.71, 5.71, 15.87], [-5.71, 3.81, 17.2], [0.0, 1.9, 18.26], [-5.71, 3.81, 20.3], [-0.0, 1.9, 21.37], [-3.81, 11.41, 22.67], [-5.73, 5.72, 22.66], [-5.71, 3.81, 23.96], [-0.02, 1.86, 25.08], [1.91, 3.81, 6.62], [0.0, 5.71, 7.77], [-0.0, 3.81, 9.08], [1.9, 5.71, 9.08], [1.9, 3.81, 10.39], [-0.0, 5.71, 11.45], [1.9, 3.81, 13.49], [-0.0, 5.71, 14.55], [0.0, 3.81, 15.87], [1.9, 5.71, 15.87], [1.9, 3.81, 17.2], [-0.0, 5.71, 18.26], [1.9, 3.81, 20.3], [-0.0, 5.71, 21.36], [-0.0, 3.81, 22.69], [1.9, 5.71, 22.69], [1.9, 3.8, 24.0], [-0.01, 5.71, 25.14], [1.91, 7.62, 6.62], [-3.81, 1.91, 7.77], [-0.0, 7.62, 9.08], [-1.91, 1.91, 9.08], [1.9, 7.62, 10.39], [0.0, 9.52, 11.45], [1.9, 7.62, 13.49], [0.0, 9.52, 14.55], [0.0, 7.62, 15.87], [-1.9, 1.9, 15.87], [1.9, 7.62, 17.2], [0.0, 9.52, 18.26], [1.9, 7.62, 20.3], [-3.8, 1.9, 21.36], [0.0, 7.61, 22.68], [-1.9, 1.9, 22.67], [1.91, 7.61, 24.01], [-3.78, 1.93, 25.07], [-1.24, 8.98, 49.21], [-4.22, 7.74, 49.38], [-4.12, 7.96, 46.56], [-1.36, 8.71, 46.45], [-1.3, 8.83, 43.39], [-4.16, 7.87, 43.39], [-4.16, 7.87, 40.41], [-1.3, 8.83, 40.41], [-1.3, 8.83, 37.44], [-4.16, 7.87, 37.44], [-4.16, 7.87, 34.46], [-1.3, 8.83, 34.46], [-1.39, 8.86, 31.29], [-4.03, 7.82, 31.38], [-4.3, 7.96, 28.61], [-1.18, 8.74, 28.47], [-3.14, 5.18, 49.21], [-6.12, 3.94, 49.38], [-6.03, 4.16, 46.56], [-3.26, 4.9, 46.45], [-3.2, 5.02, 43.39], [-6.06, 4.07, 43.39], [-6.06, 4.07, 40.41], [-3.2, 5.02, 40.41], [-3.2, 5.02, 37.44], [-6.06, 4.07, 37.44], [-6.06, 4.07, 34.46], [-3.2, 5.02, 34.46], [-3.29, 5.05, 31.3], [-5.94, 4.01, 31.34], [-6.22, 4.15, 28.58], [-3.06, 4.94, 28.49], [2.57, 7.08, 49.21], [-0.41, 5.84, 49.38], [-0.31, 6.06, 46.56], [2.45, 6.81, 46.45], [2.51, 6.92, 43.39], [-0.35, 5.97, 43.39], [-0.35, 5.97, 40.41], [2.51, 6.92, 40.41], [2.51, 6.92, 37.44], [-0.35, 5.97, 37.44], [-0.35, 5.97, 34.46], [2.51, 6.92, 34.46], [2.41, 6.97, 31.3], [-0.23, 5.92, 31.42], [-0.48, 6.03, 28.66], [2.62, 6.87, 28.45], [0.67, 3.27, 49.21], [-2.31, 2.03, 49.38], [-2.22, 2.25, 46.56], [0.55, 3.0, 46.45], [0.6, 3.12, 43.39], [-2.25, 2.16, 43.39], [-2.25, 2.16, 40.41], [0.6, 3.12, 40.41], [0.6, 3.12, 37.44], [-2.25, 2.16, 37.44], [-2.25, 2.16, 34.46], [0.6, 3.12, 34.46], [0.52, 3.16, 31.3], [-2.13, 2.11, 31.38], [-2.41, 2.22, 28.61], [0.75, 3.07, 28.48]], "relaxed_positions_A": [[-1.9, 3.81, 6.62], [-3.81, 5.71, 7.77], [-3.81, 3.81, 9.08], [-1.91, 5.71, 9.08], [-1.91, 3.81, 10.39], [-3.81, 5.71, 11.45], [-1.9, 3.81, 13.49], [-3.81, 5.71, 14.55], [-3.81, 3.81, 15.87], [-1.9, 5.71, 15.87], [-1.9, 3.81, 17.2], [-3.81, 5.71, 18.26], [-1.9, 3.81, 20.3], [-3.81, 5.72, 21.36], [-3.81, 3.81, 22.66], [-1.9, 5.72, 22.67], [-1.9, 3.81, 23.97], [-3.84, 5.74, 25.05], [-1.9, 7.62, 6.62], [-3.81, 9.52, 7.77], [-3.81, 7.62, 9.08], [-1.91, 9.52, 9.08], [-1.91, 7.62, 10.39], [-3.81, 9.52, 11.45], [-1.9, 7.62, 13.49], [-3.81, 9.52, 14.55], [-3.81, 7.62, 15.87], [-1.9, 9.52, 15.87], [-1.9, 7.62, 17.2], [-3.81, 9.52, 18.26], [-1.9, 7.62, 20.3], [-3.81, 9.52, 21.36], [-3.81, 7.62, 22.66], [-1.9, 9.52, 22.66], [-1.9, 7.62, 23.97], [-3.78, 9.49, 25.1], [-5.71, 3.81, 6.62], [0.0, 1.91, 7.77], [-0.0, 0.0, 9.08], [-5.71, 5.71, 9.08], [-5.71, 3.81, 10.39], [0.0, 1.9, 11.45], [-5.71, 3.81, 13.49], [0.0, 1.9, 14.55], [0.0, 0.0, 15.87], [-5.71, 5.71, 15.87], [-5.71, 3.81, 17.2], [0.0, 1.9, 18.26], [-5.71, 3.81, 20.3], [-0.0, 1.9, 21.36], [-3.81, 11.41, 22.66], [-5.72, 5.71, 22.65], [-5.71, 3.81, 23.95], [-0.01, 1.86, 25.08], [1.91, 3.81, 6.62], [0.0, 5.71, 7.77], [-0.0, 3.81, 9.08], [1.9, 5.71, 9.08], [1.9, 3.81, 10.39], [0.0, 5.71, 11.45], [1.9, 3.81, 13.49], [0.0, 5.71, 14.55], [0.0, 3.81, 15.87], [1.9, 5.71, 15.87], [1.9, 3.81, 17.2], [0.0, 5.71, 18.26], [1.9, 3.81, 20.3], [-0.0, 5.71, 21.35], [-0.0, 3.81, 22.67], [1.9, 5.71, 22.68], [1.9, 3.81, 23.97], [-0.02, 5.71, 25.15], [1.91, 7.62, 6.62], [-3.81, 1.91, 7.77], [-0.0, 7.62, 9.08], [-1.91, 1.91, 9.08], [1.9, 7.62, 10.39], [0.0, 9.52, 11.45], [1.9, 7.62, 13.49], [0.0, 9.52, 14.55], [0.0, 7.62, 15.87], [-1.9, 1.9, 15.87], [1.9, 7.62, 17.2], [0.0, 9.52, 18.26], [1.9, 7.62, 20.3], [-3.8, 1.9, 21.36], [0.0, 7.61, 22.68], [-1.9, 1.9, 22.66], [1.91, 7.61, 23.98], [-3.77, 1.94, 25.09], [-1.13, 8.94, 49.19], [-4.11, 7.7, 49.36], [-4.02, 7.92, 46.54], [-1.25, 8.66, 46.43], [-1.2, 8.78, 43.37], [-4.05, 7.83, 43.37], [-4.05, 7.83, 40.39], [-1.2, 8.78, 40.39], [-1.2, 8.78, 37.42], [-4.05, 7.83, 37.42], [-4.05, 7.83, 34.44], [-1.2, 8.78, 34.44], [-1.38, 8.85, 31.27], [-4.05, 7.82, 31.4], [-4.29, 7.96, 28.66], [-1.21, 8.75, 28.47], [-3.04, 5.13, 49.19], [-6.02, 3.89, 49.36], [-5.92, 4.11, 46.54], [-3.16, 4.86, 46.43], [-3.1, 4.97, 43.37], [-5.96, 4.02, 43.37], [-5.96, 4.02, 40.39], [-3.1, 4.97, 40.39], [-3.1, 4.97, 37.42], [-5.96, 4.02, 37.42], [-5.96, 4.02, 34.44], [-3.1, 4.97, 34.44], [-3.27, 5.05, 31.28], [-5.96, 4.01, 31.37], [-6.21, 4.15, 28.63], [-3.09, 4.95, 28.5], [2.67, 7.03, 49.19], [-0.31, 5.79, 49.36], [-0.21, 6.02, 46.54], [2.56, 6.76, 46.43], [2.61, 6.88, 43.37], [-0.25, 5.93, 43.37], [-0.25, 5.93, 40.39], [2.61, 6.88, 40.39], [2.61, 6.88, 37.42], [-0.25, 5.93, 37.42], [-0.25, 5.93, 34.44], [2.61, 6.88, 34.44], [2.43, 6.96, 31.27], [-0.24, 5.92, 31.43], [-0.47, 6.03, 28.69], [2.59, 6.88, 28.46], [0.77, 3.23, 49.19], [-2.21, 1.99, 49.36], [-2.12, 2.21, 46.54], [0.65, 2.95, 46.43], [0.71, 3.07, 43.37], [-2.15, 2.12, 43.37], [-2.15, 2.12, 40.39], [0.71, 3.07, 40.39], [0.71, 3.07, 37.42], [-2.15, 2.12, 37.42], [-2.15, 2.12, 34.44], [0.71, 3.07, 34.44], [0.54, 3.16, 31.28], [-2.15, 2.11, 31.4], [-2.4, 2.22, 28.66], [0.71, 3.08, 28.48]], "largest_force_eV_per_A": 0.021}, "run_times": ["structure search with the learned potential PET-MAD and D3 (154 atoms): 221 s on 16 vCPUs (AMD EPYC).", "r²SCAN+rVV10 potentials and edges of a bulk crystal in our DFT code, 2 runs (2 to 6 atoms): 3 to 4 s each on 16 vCPUs (AMD EPYC).", "HSE06 band edges of a bulk crystal in our DFT code, 2 runs (2 to 6 atoms): 5 to 6 s each on 16 vCPUs (AMD EPYC).", "r²SCAN+rVV10 relaxation of a slab in our DFT code, 3 runs (64 to 154 atoms): 24 to 295 s each on 16 vCPUs (AMD EPYC, Intel Xeon).", "r²SCAN+rVV10 single point of a slab in our DFT code, 3 runs (64 to 154 atoms): 35 to 298 s each on 16 vCPUs (AMD EPYC)."]}